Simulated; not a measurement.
{"formula": "ScNi4", "space_group": "C2/m", "property": "magnetic ground state among collinear orders", "method": {"name": "r²SCAN", "program": "dft", "known_error": "On metals of V to Ni other than oxides and halides in our tests, it told rightly whether a magnet has a net moment or is an antiferromagnet in 82 of 96, made strong magnets' net moments 14% too large on average, and gave moments to 13 of 22 that have no magnetic order. Its competing phases and elements may have used any of our builds. Put on one zero, their energies agreed within 0.13 meV per atom in nine of ten, but about one magnetic run in fifty ended in another state."}, "notes": ["The moments are spins alone, and a site's is that within a sphere whose radius is about 0.4 of its atom's shortest bond.", "A label such as Sc1 counts that element's sites, in the structure's order.", "Moments that are too large can reverse the polarisation's sign, as they do in iron.", "In our tests r²SCAN made most magnetic metals' net moments too large, a few by over half. A weak moment can be several times too large, and even a large one may not be real."], "caution": "Some of these results are doubtful; see the notes after them.", "structure": {"cell": {"a": 4.678, "b": 8.126, "c": 9.98, "beta": 99.52}, "sites": [["Sc", "2a", 0, 0, 0], ["Sc", "4i", 0.1276, 0, 0.3556], ["Ni", "4g", 0, 0.3332, 0], ["Ni", "4i", 0.4279, 0, 0.7995], ["Ni", "8j", 0.1405, 0.3322, 0.4065], ["Ni", "8j", 0.1822, 0.2512, 0.8003]], "relaxed_in": "r²SCAN", "starting_structure": "a guess, made by putting other elements into another crystal's structure, and relaxing or resizing it with learned potentials"}, "values": {"magnetic_order": "ferromagnetic", "kind_of_order_is_decided_in_this_method": false, "net_moment_μB_per_formula_unit": 1.14, "magnetisation_T": 0.21, "site_moments_μB": {"Sc1": -0.1, "Sc2": -0.1, "Ni1": 0.36, "Ni2": 0.4, "Ni3": 0.32, "Ni4": 0.41}, "spin_polarisation_at_fermi_level_percent": -50, "list_of_orders": [{"order": "parallel spins", "energy_meV_per_magnetic_atom": 0}, {"order": "spins opposed in all of the Ni4–Ni4 pairs at 5.96 Å (0.4 μB on only 2/3 of the Ni)", "energy_meV_per_magnetic_atom": 3.7}, {"order": "no moments", "energy_meV_per_magnetic_atom": 13.2}]}, "ground_state": {"method": "r²SCAN", "program": "dft", "energy_above_hull_meV_per_atom": 0}, "notes_on_the_results": {"notes": ["By their coarse meshes of k-points, the list's energies can be several meV off.", "The polarisation is averaged over about 0.1 eV, and is negative since it favours the minority spin.", "The magnetic order is undecided, since the lowest states are too close to rank with confidence. One of them has opposed spins and no net moment, and the values are for another. DFT often gives a metal weak moments that the real one lacks, so this one's may not be real.", "This is the lowest state found from 32 collinear starts. The list's distances and energies, per Ni, are from rougher runs with fewer k-points, on the structure relaxed from parallel spins. With the two compared states relaxed and with the full k-points, the best other state lies 3.6 meV per Ni higher."]}}